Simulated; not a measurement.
{"formula": "Ca6PdO8", "space_group": "Fm-3m", "property": "infrared spectrum", "method": {"name": "r²SCAN, from the harmonic vibrations at Γ and the Born charges", "program": "dft", "known_error": "In our tests of r²SCAN on 200 measured infrared and Raman lines of 41 crystals, half of the frequencies were within 1.6% and nine in ten within 7%, soft ones worst, but no intensity was compared with a measurement."}, "notes": ["By symmetry, the optical modes are A1g + Eg + 2T2g, seen in Raman spectra alone; 6T1u, seen in infrared spectra alone; and A2u + Eu + T1g + 3T2u, seen in neither.", "Only a few kinds of bond are examined in naming a mode's motion, so it may also stretch others.", "The lines are at their harmonic, transverse frequencies. Stability away from Γ wasn't calculated. Intensities are areas, averaged over directions and for a mole of the formula as it's written. A relative one has the largest as 100, and is null where symmetry forbids the line. Only the main shares of the kinetic energy are given.", "The remaining notes are on the crystal's structure and ground state.", "In our tests on compounds of Rh, Ir, Pd, Pt or Au with oxygen or a halogen, the gap in r²SCAN was typically 30 to 50% narrower than HSE06's, which may itself be too wide."], "structure": {"cell": {"a": 9.435}, "sites": [["Ca", "24d", 0, 0.25, 0.25], ["Pd", "4a", 0, 0, 0], ["O", "8c", 0.25, 0.25, 0.25], ["O", "24e", 0.2195, 0, 0]], "relaxed_in": "r²SCAN", "starting_structure": "a guess, made by putting other elements into another crystal's structure, and relaxing or resizing it with learned potentials"}, "values": {"infrared_active_lines": 6, "strongest_line_cm-1": 344, "its_intensity_km_per_mol": 4596, "total_intensity_km_per_mol": 9014, "highest_polar_longitudinal_frequency_cm-1": 576, "lines": [{"frequency_cm-1": 145, "symmetry": "T2u", "relative_intensity": null, "raman_active": false, "kinetic_energy": "Ca 97%"}, {"frequency_cm-1": 177, "symmetry": "T1u", "relative_intensity": 17, "raman_active": false, "kinetic_energy": "Pd 45%, Ca 35%, O 20%"}, {"frequency_cm-1": 183, "symmetry": "T2u", "relative_intensity": null, "raman_active": false, "kinetic_energy": "Ca 91%"}, {"frequency_cm-1": 208, "symmetry": "Eu", "relative_intensity": null, "raman_active": false, "kinetic_energy": "Ca 100%"}, {"frequency_cm-1": 276, "symmetry": "T1u", "relative_intensity": 12, "raman_active": false, "kinetic_energy": "Ca 88%"}, {"frequency_cm-1": 307, "symmetry": "T1u", "relative_intensity": 14, "raman_active": false, "kinetic_energy": "Ca 95%"}, {"frequency_cm-1": 337, "symmetry": "T1g", "relative_intensity": null, "raman_active": false, "kinetic_energy": "O 100%", "motion": "turns PdO₆ groups"}, {"frequency_cm-1": 344, "symmetry": "T1u", "relative_intensity": 100, "raman_active": false, "kinetic_energy": "O 80%, Ca 20%"}, {"frequency_cm-1": 351, "symmetry": "T2g", "relative_intensity": null, "raman_active": true, "kinetic_energy": "O 100%"}, {"frequency_cm-1": 378, "symmetry": "T2u", "relative_intensity": null, "raman_active": false, "kinetic_energy": "O 89%", "motion": "bends PdO₆ groups"}, {"frequency_cm-1": 401, "symmetry": "A2u", "relative_intensity": null, "raman_active": false, "kinetic_energy": "Ca 100%"}, {"frequency_cm-1": 408, "symmetry": "T1u", "relative_intensity": 1, "raman_active": false, "kinetic_energy": "O 98%", "motion": "bends PdO₆ groups"}, {"frequency_cm-1": 433, "symmetry": "Eg", "relative_intensity": null, "raman_active": true, "kinetic_energy": "O 100%", "motion": "stretches Pd–O antisymmetrically"}, {"frequency_cm-1": 450, "symmetry": "T1u", "relative_intensity": 52, "raman_active": false, "kinetic_energy": "O 62%, Pd 29%", "motion": "stretches Pd–O antisymmetrically"}, {"frequency_cm-1": 492, "symmetry": "T2g", "relative_intensity": null, "raman_active": true, "kinetic_energy": "O 100%", "motion": "bends PdO₆ groups"}, {"frequency_cm-1": 497, "symmetry": "A1g", "relative_intensity": null, "raman_active": true, "kinetic_energy": "O 100%", "motion": "stretches Pd–O symmetrically"}]}, "ground_state": {"method": "r²SCAN", "program": "dft", "energy_above_hull_meV_per_atom": 0, "magnetic_order": "none"}, "notes_on_the_results": {"notes": ["The Born charges, as means over directions and each element's atoms, are 2.34 for Ca, 2.12 for Pd and −2.02 for O. A line's dipole needn't follow from the mean Born charges, since their principal values run from 1.22 to 3.39 for Ca and from −2.45 to −1.69 for O. A flat surface's strongest phonon polariton, at which the permittivity is −1, lies at 545 cm⁻¹, and most of its motion is that of lines of higher frequency than the one at 344 cm⁻¹."]}, "run_times": {"this_property": ["r²SCAN DFPT Γ-point phonons, permittivity and Born charges with their ground state (15 atoms, 4×4×4 k-mesh, further k-points of its own for the field's response): 25 s on 16 vCPUs (AMD EPYC)."]}}